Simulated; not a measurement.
{"formula": "Fr2Mg3H8", "space_group": "C2/m", "property": "effective masses", "method": {"name": "r²SCAN without spin–orbit coupling or phonons, as the bare bands' conductivity masses, averaged over each edge's carriers at 300 K", "program": "The DFT code and BoltzTraP2 26.3.1", "known_error": "In our tests against HSE06 with spin–orbit coupling, r²SCAN's mean masses were 8% off for the electrons of 12 semiconductors and 13% off for the holes of nine, which were mostly too light."}, "notes": ["A carrier's mass is the harmonic mean over directions.", "The distance to the next band is the least at one k-point, among the states within 0.1 eV of the edge.", "Coordinates of k are in the reciprocal axes of the conventional cell.", "The remaining notes are on the crystal's structure and ground state.", "Nearly all the compounds of Fr from which the hull is built are copies of like elements' compounds, so a missing competing phase is likelier than usual.", "The gap in r²SCAN is typically 20 to 30% too narrow, by our tests."], "values": {"electron_mass_mₑ": 0.46, "electron_masses_by_direction_mₑ": {"at 12° from [10−1]": 0.41, "along b": 0.48, "at 29° from the normal to the ab plane": 0.5}, "electron_density_of_states_mass_mₑ": 0.45, "effective_density_of_conduction_states_at_300_K_per_cm3": 7.7e+18, "conduction_bottom_at": "Γ", "distance_to_the_next_conduction_band_eV": 1.12, "hole_mass_mₑ": 1.5, "hole_masses_by_direction_mₑ": {"along b": 0.78, "at 22° from [10−1]": 2.4, "at 29° from [101]": 3.3}, "hole_density_of_states_mass_mₑ": 3.0, "effective_density_of_valence_states_at_300_K_per_cm3": 1.3e+20, "valence_top_at": "zone-boundary point k = (0.5, 0.5, −0.5)", "distance_to_the_next_valence_band_eV": 0.36}, "structure": {"cell": {"a": 14.236, "b": 6.315, "c": 5.327, "beta": 109.19}, "sites": [["Fr", "4i", 0.2819, 0, 0.8193], ["Mg", "2a", 0, 0, 0], ["Mg", "4h", 0, 0.2565, 0.5], ["H", "4i", 0.0779, 0, 0.4007], ["H", "4i", 0.4105, 0, 0.4967], ["H", "8j", 0.0718, 0.2088, 0.8703]], "relaxed_in": "r²SCAN", "starting_structure": "a guess, made by putting other elements into another crystal's structure, with its cell estimated from like compounds, by learned potentials and a fit to DFT's volumes"}, "ground_state": {"method": "r²SCAN", "program": "dft", "energy_above_hull_meV_per_atom": 38, "magnetic_order": "none"}, "run_times": {"this_property": ["r²SCAN single point with band energies, 5 runs (13 atoms, 48 k-points): from 8 s (bands at 70 k-points) to 22 s (bands at 294 k-points) on 16 vCPUs (Intel Xeon), summing to 80 s.", "BoltzTraP2, band interpolation and Boltzmann transport (13 atoms, 3 bands, 582 irreducible k-points): 7 s on 4 vCPUs (AMD EPYC).", "Together these used 22 vCPU-minutes."]}}